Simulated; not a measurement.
{"subject": "Diffusion of O along the Σ11 (113)[1-10] symmetric tilt boundary of Cu (fcc)", "series": ["Solutes and the host's own atoms diffusing along the Σ11 (113)[1-10] symmetric tilt boundary of Cu (fcc), in which the moving element changes", "Diffusion of O along grain boundaries of Cu (fcc), in which the boundary changes", "Diffusion of O along the Σ11 (113)[1-10] symmetric tilt boundary of metals, in which the host changes"], "method": "Plane-wave PAW r²SCAN, at a cutoff of 540 eV, with no spin–orbit coupling, zero-point energy, tunnelling or entropy. The periodic cell has 176 sites and one defect, 9.8 Å from its images. Its size is fixed, as are the atoms at its second boundary, 12.0 Å away. The perfect crystal's cell has 108 sites, and meshes that are about as dense. A learned potential proposed the defect's forms and the hops between them, some of several atoms at once, within about 4.5 Å of the boundary. An optimiser of ours then relaxed on r²SCAN's forces the forms that might be lowest, and the forms and saddles of the lowest routes, aiming at 0.03 eV/Å, on 4 k-points and with a Gaussian smearing of 0.25 eV. Those runs had no spin. Hops in which atoms pass from site to site in a ring round the cell were left out. Each relaxed hop was traced from end to end, in steps that move no atom by more than about 1 Å, so a short one may have no points but its ends and its top. No frequencies were calculated. Each energy is a single point on 30 k-points, with a search for lower electronic states, extrapolated from a smearing of 0.15 eV. There the program solves a few k-points and interpolates to the rest, and the search's trials take a coarser mesh. The other methods are such single points on r²SCAN's deciding structures, on 30 k-points, scaled to their own volume of Cu: PBEsol (510 eV, lengths × 0.9964) and RPBE (510 eV, lengths × 1.0269). Lengths, charges and moments are r²SCAN's. A route is a chain of hops that carries O on without end, at least partly along the named direction, and its migration barrier is its highest point over that defect's lowest form. Each activation energy counts from the lowest state in its own cell, so where the boundary binds the mover it can have a higher one than the crystal and still carry more. An activation energy adds the cost of forming that defect from the lowest state of O in the same cell, with the host's atoms taken from or given to the perfect crystal. O was made to travel only as an interstitial.", "known_errors": "In random cases without a gap, a second search, twice as hard and on another potential, changed the easiest direction's value by 0.03 eV on average (2% of the mean value), and by over 0.1 eV in 4 of 32, and the other direction's by 0.02 eV on average (1% of the mean value), and by over 0.1 eV in 3 of 32. In tests, mostly of metals' grain boundaries, a new search in a cell of about twice the area changed the easiest direction's value by 0.15 eV on average (8% of the mean value), and by over 0.1 eV in 7 of 12, and the other direction's by 0.13 eV on average (6% of the mean value), and by over 0.1 eV in 3 of 11. One ordered boundary or interface at 0 K isn't a real one, which is more disordered and has many routes.", "lab_check": "This sort missed its lab check, of activation energies in metals. Differences between guests in one metal were off by 0.41 eV, or 148% of their measured size. Differences between metals' self-diffusion were off by 0.50 eV, or 54% of their measured size. Most guests' measurements are of the triple product, which includes segregation, and were compared with the route's top over the guest in the perfect crystal. The median of three of our higher-energy boundaries stood for a polycrystal. Each was taken in its easiest direction, though a real polycrystal needs the harder ones too.", "clean_boundary": {"method": "r²SCAN", "crystal": "fcc", "sigma": 11, "disorientation_deg": 50.48, "energy_J_m2": 0.348, "excess_volume_A": 0.14, "work_of_separation_J_m2": 3.36, "roomiest_hole_radius_A": 1.92, "roomiest_hole_radius_in_the_bulk_A": 1.79, "repeat_in_coincidence_cells": 1, "found_by": "A search of 2,376 trials on interatomic potentials, ranked by the learned PET-MAD, varied the grains' slide, the boundary's number of atoms and its repeat, at the crystal's composition. r²SCAN relaxed the lowest candidates, and this is the lowest of those that ended soundly, or the simplest that ties with it."}, "in_the_perfect_crystal": [{"defect": "O on a site", "searched": {"PET-MAD": {"starts": 5, "forms": 1}, "r²SCAN": {"forms": 1}}, "forms": [{"form": "A", "O": {"neighbours_A": {"Cu": [2.0, 2.0, 2.0, 2.0]}, "next_atom_beyond_those_A": 2.66, "Voronoi_volume_A3": 10.8, "from_the_nearest_Cu_site_A": 0.98, "Bader_charge_e": -1.06}, "over_the_lowest_form_eV": {"r²SCAN": 0.0}}], "lowest_form_over_the_lowest_state_of_O_here_eV": {"r²SCAN": 0.28, "PBEsol": 0.25, "RPBE": 0.21}}, {"defect": "O as an interstitial", "searched": {"PET-MAD": {"starts": 23, "forms": 2, "paths": 8}, "r²SCAN": {"forms": 2, "paths": 1}}, "forms": [{"form": "A", "O": {"neighbours_A": {"Cu": [1.96, 1.96, 1.96, 1.97, 1.97, 1.97]}, "next_atom_beyond_those_A": 3.13, "Voronoi_volume_A3": 7.6, "Bader_charge_e": -1.17}, "over_the_lowest_form_eV": {"r²SCAN": 0.0}}, {"form": "B", "O": {"neighbours_A": {"Cu": [1.85, 1.85, 1.85, 1.85]}, "next_atom_beyond_those_A": 2.99, "Voronoi_volume_A3": 9.1, "Bader_charge_e": -1.09}, "over_the_lowest_form_eV": {"r²SCAN": 0.46}}], "lowest_form_over_the_lowest_state_of_O_here_eV": {"r²SCAN": 0.0, "PBEsol": 0.0, "RPBE": 0.0}, "main_hops": [{"hop": 1, "between_forms": ["A", "B"], "atoms_that_move_A": [["O", 1.54]], "O_at_the_top": {"neighbours_A": {"Cu": [1.84, 1.84, 1.85, 2.1]}, "next_atom_beyond_those_A": 2.49, "Voronoi_volume_A3": 8.6, "Bader_charge_e": -1.1}, "top_over_its_two_ends_eV": {"r²SCAN": [0.59, 0.14]}, "top_over_the_lowest_form_eV": {"r²SCAN": 0.59}}], "lowest_route_in_any_direction": {"hops_in_a_repeat": 2, "repeat_A": 2.53, "highest_hop": 1, "migration_barrier_eV": {"r²SCAN": 0.59, "PBEsol": 0.57, "RPBE": 0.47}}}], "at_the_boundary": [{"defect": "O on a site", "searched": {"PET-MAD": {"starts": 21, "forms": 6}, "r²SCAN": {"forms": 2}}, "forms": [{"form": "A", "O": {"height_A": 0.28, "neighbours_A": {"Cu": [1.98, 2.0, 2.04, 2.07, 2.17, 2.2]}, "next_atom_beyond_those_A": 2.76, "Voronoi_volume_A3": 10.1, "from_the_nearest_Cu_site_A": 1.71, "Bader_charge_e": -1.11}, "over_the_lowest_form_eV": {"r²SCAN": 0.0}}], "lowest_form_over_the_lowest_state_of_O_here_eV": {"r²SCAN": 0.49, "PBEsol": 0.56, "RPBE": 0.4}}, {"defect": "O as an interstitial", "searched": {"PET-MAD": {"starts": 63, "forms": 13, "paths": 74}, "r²SCAN": {"forms": 4, "paths": 4, "further_tops_looked_at": 5}}, "forms": [{"form": "A", "O": {"height_A": 0.01, "neighbours_A": {"Cu": [2.04, 2.04, 2.05, 2.05, 2.05, 2.05]}, "next_atom_beyond_those_A": 2.52, "Voronoi_volume_A3": 8.1, "Bader_charge_e": -1.14}, "over_the_lowest_form_eV": {"r²SCAN": 0.0}}, {"form": "B", "O": {"height_A": 0.0, "neighbours_A": {"Cu": [1.92, 1.93, 1.93, 1.93, 1.93]}, "next_atom_beyond_those_A": 2.98, "Voronoi_volume_A3": 8.7, "Bader_charge_e": -1.12}, "over_the_lowest_form_eV": {"r²SCAN": 0.17}}, {"form": "C", "O": {"height_A": 1.09, "neighbours_A": {"Cu": [1.84, 1.85, 1.9, 1.91]}, "next_atom_beyond_those_A": 2.7, "Voronoi_volume_A3": 9.5, "Bader_charge_e": -1.09}, "over_the_lowest_form_eV": {"r²SCAN": 0.68}}, {"form": "D", "O": {"height_A": 0.45, "neighbours_A": {"Cu": [1.88, 1.88, 1.88, 2.03, 2.09]}, "next_atom_beyond_those_A": 2.87, "Voronoi_volume_A3": 8.9, "Bader_charge_e": -1.13}, "over_the_lowest_form_eV": {"r²SCAN": 0.7}}], "lowest_form_over_the_lowest_state_of_O_here_eV": {"r²SCAN": 0.0, "PBEsol": 0.0, "RPBE": 0.0}, "main_hops": [{"hop": 1, "between_forms": ["A", "B"], "atoms_that_move_A": [["O", 1.2]], "O_at_the_top": {"height_A": 0.0, "neighbours_A": {"Cu": [1.93, 1.93, 1.93, 1.94, 2.2]}, "next_atom_beyond_those_A": 2.53, "Voronoi_volume_A3": 8.4, "Bader_charge_e": -1.13}, "top_over_its_two_ends_eV": {"r²SCAN": [0.27, 0.1]}, "top_over_the_lowest_form_eV": {"r²SCAN": 0.27}}, {"hop": 2, "between_forms": ["A", "C"], "atoms_that_move_A": [["O", 1.79]], "O_at_the_top": {"height_A": 0.9, "neighbours_A": {"Cu": [1.85, 1.86, 1.9]}, "next_atom_beyond_those_A": 2.17, "Voronoi_volume_A3": 9.2, "Bader_charge_e": -1.1}, "top_over_its_two_ends_eV": {"r²SCAN": [0.74, 0.06]}, "top_over_the_lowest_form_eV": {"r²SCAN": 0.74}}, {"hop": 3, "between_forms": ["B", "D"], "atoms_that_move_A": [["O", 1.67]], "O_at_the_top": {"height_A": 0.02, "neighbours_A": {"Cu": [1.88, 1.9, 1.9, 2.06]}, "next_atom_beyond_those_A": 2.48, "Voronoi_volume_A3": 9.0, "Bader_charge_e": -1.12}, "top_over_its_two_ends_eV": {"r²SCAN": [0.66, 0.13]}, "top_over_the_lowest_form_eV": {"r²SCAN": 0.83}}, {"hop": 4, "between_forms": ["D", "A"], "atoms_that_move_A": [["O", 2.03]], "O_at_the_top": {"height_A": 0.81, "neighbours_A": {"Cu": [1.84, 1.85, 1.85, 2.11]}, "next_atom_beyond_those_A": 2.47, "Voronoi_volume_A3": 9.0, "Bader_charge_e": -1.1}, "top_over_its_two_ends_eV": {"r²SCAN": [0.24, 0.94]}, "top_over_the_lowest_form_eV": {"r²SCAN": 0.94}}], "lowest_route_along_[1-10]": {"hops_in_a_repeat": 2, "repeat_A": {"[1-10]": 2.53, "[33-2]": 0.0}, "highest_hop": 2, "migration_barrier_eV": {"r²SCAN": 0.74, "PBEsol": 0.76, "RPBE": 0.59}}, "lowest_route_along_[33-2]": {"hops_in_a_repeat": 3, "repeat_A": {"[1-10]": 1.26, "[33-2]": 4.19}, "highest_hop": 4, "migration_barrier_eV": {"r²SCAN": 0.94, "PBEsol": 0.95, "RPBE": 0.74}}}], "result": {"in the perfect crystal": {"carried_in_r²SCAN_by": "O as an interstitial", "activation_energy_eV": {"r²SCAN": 0.59, "PBEsol": 0.57, "RPBE": 0.47}}, "along [1-10]": {"carried_in_r²SCAN_by": "O as an interstitial", "activation_energy_eV": {"r²SCAN": 0.74, "PBEsol": 0.76, "RPBE": 0.59}}, "along [33-2]": {"carried_in_r²SCAN_by": "O as an interstitial", "activation_energy_eV": {"r²SCAN": 0.94, "PBEsol": 0.95, "RPBE": 0.74}}, "segregation_energy_eV_negative_if_bound": {"r²SCAN": -0.69, "PBEsol": -0.73, "RPBE": -0.57}, "easiest_top_over_the_lowest_state_in_the_perfect_crystal_eV": {"r²SCAN": 0.05, "PBEsol": 0.03, "RPBE": 0.02}, "easiest_direction_less_the_perfect_crystal_eV": {"r²SCAN": 0.14, "PBEsol": 0.19, "RPBE": 0.13}, "agreement": "The methods agree on the sign. In r²SCAN, PBEsol and RPBE the activation energy is higher along the boundary. They span 0.06 eV, or 32% of the largest.", "with_the_segregation_energy_counted": {"about": "That difference plus the segregation energy is the change in the activation energy of the flux of O, while it's dilute and in equilibrium with the perfect crystal. A strongly bound one soon fills its sites, and then gains less.", "easiest_direction_less_the_perfect_crystal_eV": {"r²SCAN": -0.54, "PBEsol": -0.54, "RPBE": -0.44}, "agreement": "The methods agree on the sign. In r²SCAN, PBEsol and RPBE that flux has a lower activation energy along the boundary. They span 0.10 eV, or 19% of the largest."}, "log10_rates": {"about": "The common logarithm of (kT/h) exp(−E/kT), per second, with that activation energy as E. The prefactor is assumed, and entropies and correlation are left out, so it may be off by a few powers of ten.", "at_100_C": {"easiest direction": {"r²SCAN": 2.9, "PBEsol": 2.6, "RPBE": 4.9, "spread": 2.3}, "perfect crystal": {"r²SCAN": 4.9, "PBEsol": 5.2, "RPBE": 6.5, "spread": 1.6}}, "at_400_C": {"easiest direction": {"r²SCAN": 7.6, "PBEsol": 7.5, "RPBE": 8.7, "spread": 1.2}, "perfect crystal": {"r²SCAN": 8.7, "PBEsol": 8.9, "RPBE": 9.6, "spread": 0.9}}}}, "structures": {"of": "O as an interstitial, at the boundary, relaxed in r²SCAN", "cell_A": [[5.0567, -8.3857, 0.0], [5.0567, 8.3857, 0.0], [0.0, 0.0, 24.0057]], "boundary_at_z_A": 12.0, "symbols": "Cu Cu Cu Cu Cu Cu Cu Cu Cu Cu Cu Cu Cu Cu Cu Cu Cu Cu Cu Cu Cu Cu Cu Cu Cu Cu Cu Cu Cu Cu Cu Cu Cu Cu Cu Cu Cu Cu Cu Cu Cu Cu Cu Cu Cu Cu Cu Cu Cu Cu Cu Cu Cu Cu Cu Cu Cu Cu Cu Cu Cu Cu Cu Cu Cu Cu Cu Cu Cu Cu Cu Cu Cu Cu Cu Cu Cu Cu Cu Cu Cu Cu Cu Cu Cu Cu Cu Cu Cu Cu Cu Cu Cu Cu Cu Cu Cu Cu Cu Cu Cu Cu Cu Cu Cu Cu Cu Cu Cu Cu Cu Cu Cu Cu Cu Cu Cu Cu Cu Cu Cu Cu Cu Cu Cu Cu Cu Cu Cu Cu Cu Cu Cu Cu Cu Cu Cu Cu Cu Cu Cu Cu Cu Cu Cu Cu Cu Cu Cu Cu Cu Cu Cu Cu Cu Cu Cu Cu Cu Cu Cu Cu Cu Cu Cu Cu Cu Cu Cu Cu Cu Cu Cu Cu Cu Cu O", "lowest_form_A": [[3.16, 2.12, 0.0], [1.9, 0.2, 1.2], [1.9, 0.2, 22.81], [5.69, 2.12, 0.0], [4.42, 0.2, 1.2], [4.42, 0.2, 22.81], [6.95, 6.31, 0.0], [5.69, 4.39, 1.2], [5.69, 4.39, 22.81], [6.95, -2.08, 0.0], [5.69, -4.0, 1.2], [5.69, -4.0, 22.81], [8.22, 2.12, 0.0], [6.95, 0.2, 1.2], [6.95, 0.2, 22.81], [9.48, 6.31, 0.0], [8.22, 4.39, 1.2], [8.22, 4.39, 22.81], [9.48, -2.08, 0.0], [8.22, -4.0, 1.2], [8.22, -4.0, 22.81], [10.75, 2.12, 0.0], [9.48, 0.2, 1.2], [9.48, 0.2, 22.81], [1.9, 2.47, 2.2], [0.63, 0.57, 3.32], [3.17, 2.86, 4.36], [1.9, 0.96, 5.46], [1.91, 3.24, 6.52], [0.64, 1.34, 7.61], [3.18, 3.62, 8.66], [1.92, 1.7, 9.78], [1.84, 3.94, 10.75], [0.64, 2.07, 12.0], [1.84, 3.94, 13.26], [1.92, 1.7, 14.23], [3.18, 3.62, 15.35], [0.64, 1.34, 16.39], [1.91, 3.24, 17.49], [1.9, 0.96, 18.55], [3.17, 2.86, 19.64], [0.63, 0.57, 20.68], [1.9, 2.47, 21.81], [4.43, 2.47, 2.2], [3.16, 0.57, 3.32], [5.7, 2.86, 4.36], [4.43, 0.96, 5.46], [4.44, 3.24, 6.51], [3.17, 1.34, 7.6], [5.71, 3.62, 8.65], [4.44, 1.7, 9.78], [4.51, 3.94, 10.75], [3.18, 1.97, 12.0], [4.51, 3.94, 13.26], [4.44, 1.7, 14.23], [5.71, 3.62, 15.35], [3.17, 1.34, 16.4], [4.44, 3.24, 17.49], [4.43, 0.96, 18.55], [5.7, 2.86, 19.64], [3.16, 0.57, 20.68], [4.43, 2.47, 21.81], [5.69, 6.66, 2.2], [4.43, 4.77, 3.32], [6.96, 7.05, 4.36], [5.7, 5.15, 5.46], [5.7, 7.44, 6.52], [4.44, 5.54, 7.61], [6.97, 7.82, 8.65], [5.72, 5.92, 9.78], [5.72, 8.2, 10.8], [4.51, 6.41, 12.0], [5.72, 8.2, 13.21], [5.72, 5.92, 14.22], [6.97, 7.82, 15.35], [4.44, 5.54, 16.4], [5.7, 7.44, 17.49], [5.7, 5.15, 18.55], [6.96, 7.05, 19.64], [4.43, 4.76, 20.68], [5.69, 6.66, 21.81], [5.69, -1.72, 2.2], [4.43, -3.62, 3.32], [6.96, -1.34, 4.37], [5.7, -3.24, 5.46], [5.7, -0.95, 6.52], [4.43, -2.85, 7.61], [6.96, -0.56, 8.67], [5.7, -2.46, 9.78], [5.69, -0.18, 10.8], [4.43, -2.12, 12.0], [5.7, -0.18, 13.21], [5.7, -2.46, 14.23], [6.96, -0.56, 15.34], [4.43, -2.85, 16.4], [5.7, -0.95, 17.49], [5.7, -3.24, 18.54], [6.96, -1.34, 19.64], [4.43, -3.62, 20.68], [5.69, -1.72, 21.81], [6.96, 2.47, 2.2], [5.69, 0.57, 3.32], [8.22, 2.86, 4.36], [6.96, 0.96, 5.46], [6.96, 3.24, 6.52], [5.7, 1.34, 7.61], [8.23, 3.63, 8.66], [6.97, 1.73, 9.79], [6.99, 4.0, 10.8], [5.72, 2.06, 12.0], [6.98, 4.0, 13.2], [6.97, 1.73, 14.22], [8.23, 3.63, 15.35], [5.7, 1.34, 16.39], [6.96, 3.24, 17.49], [6.96, 0.96, 18.54], [8.22, 2.86, 19.64], [5.69, 0.57, 20.68], [6.96, 2.47, 21.81], [8.22, 6.66, 2.2], [6.96, 4.77, 3.32], [9.49, 7.05, 4.36], [8.23, 5.15, 5.46], [8.23, 7.44, 6.51], [6.97, 5.54, 7.61], [9.49, 7.82, 8.65], [8.23, 5.91, 9.78], [8.24, 8.17, 10.8], [6.99, 6.27, 12.0], [8.24, 8.17, 13.21], [8.23, 5.91, 14.22], [9.49, 7.82, 15.35], [6.97, 5.54, 16.4], [8.23, 7.44, 17.5], [8.23, 5.15, 18.55], [9.49, 7.05, 19.64], [6.96, 4.76, 20.69], [8.22, 6.66, 21.81], [8.22, -1.72, 2.2], [6.96, -3.62, 3.32], [9.49, -1.34, 4.37], [8.23, -3.24, 5.46], [8.23, -0.95, 6.52], [6.96, -2.85, 7.61], [9.5, -0.56, 8.66], [8.24, -2.44, 9.72], [8.24, -0.16, 10.79], [6.91, -1.98, 12.0], [8.24, -0.16, 13.21], [8.23, -2.44, 14.28], [9.5, -0.56, 15.34], [6.96, -2.85, 16.39], [8.23, -0.94, 17.48], [8.22, -3.24, 18.54], [9.49, -1.34, 19.64], [6.96, -3.62, 20.68], [8.22, -1.72, 21.81], [9.48, 2.47, 2.2], [8.22, 0.57, 3.32], [10.75, 2.86, 4.36], [9.49, 0.96, 5.46], [9.49, 3.24, 6.52], [8.23, 1.35, 7.62], [10.75, 3.62, 8.65], [9.5, 1.73, 9.79], [9.48, 4.0, 10.8], [8.24, 2.08, 12.0], [9.48, 4.0, 13.2], [9.5, 1.73, 14.22], [10.75, 3.62, 15.35], [8.23, 1.35, 16.38], [9.49, 3.24, 17.49], [9.49, 0.96, 18.54], [10.75, 2.86, 19.64], [8.22, 0.57, 20.69], [9.48, 2.47, 21.81], [3.18, 4.86, 12.01]], "top_of_the_easiest_route_A": [[3.16, 2.12, 0.0], [1.9, 0.2, 1.2], [1.9, 0.2, 22.81], [5.69, 2.12, 0.0], [4.42, 0.2, 1.2], [4.42, 0.2, 22.81], [6.95, 6.31, 0.0], [5.69, 4.39, 1.2], [5.69, 4.39, 22.81], [6.95, -2.08, 0.0], [5.69, -4.0, 1.2], [5.69, -4.0, 22.81], [8.22, 2.12, 0.0], [6.95, 0.2, 1.2], [6.95, 0.2, 22.81], [9.48, 6.31, 0.0], [8.22, 4.39, 1.2], [8.22, 4.39, 22.81], [9.48, -2.08, 0.0], [8.22, -4.0, 1.2], [8.22, -4.0, 22.81], [10.75, 2.12, 0.0], [9.48, 0.2, 1.2], [9.48, 0.2, 22.81], [1.9, 2.47, 2.2], [0.64, 0.57, 3.32], [3.18, 2.85, 4.36], [1.92, 0.94, 5.44], [1.92, 3.23, 6.5], [0.67, 1.33, 7.58], [3.18, 3.58, 8.63], [1.92, 1.55, 9.71], [1.8, 3.59, 10.74], [0.6, 1.98, 12.05], [1.91, 4.0, 13.19], [1.89, 1.74, 14.23], [3.16, 3.66, 15.34], [0.64, 1.36, 16.41], [1.9, 3.26, 17.5], [1.89, 0.97, 18.56], [3.16, 2.86, 19.64], [0.63, 0.58, 20.69], [1.89, 2.48, 21.81], [4.43, 2.47, 2.19], [3.17, 0.57, 3.32], [5.71, 2.85, 4.36], [4.45, 0.95, 5.45], [4.45, 3.23, 6.5], [3.2, 1.3, 7.59], [5.7, 3.61, 8.67], [4.42, 1.72, 9.79], [4.45, 3.97, 10.8], [3.2, 2.01, 12.03], [4.46, 4.0, 13.22], [4.4, 1.77, 14.26], [5.7, 3.65, 15.37], [3.15, 1.37, 16.41], [4.42, 3.26, 17.49], [4.42, 0.97, 18.55], [5.69, 2.86, 19.65], [3.16, 0.58, 20.69], [4.42, 2.48, 21.81], [5.7, 6.66, 2.2], [4.43, 4.76, 3.32], [6.98, 7.04, 4.35], [5.72, 5.14, 5.44], [5.74, 7.42, 6.49], [4.49, 5.52, 7.56], [7.01, 7.75, 8.64], [5.77, 5.89, 9.79], [5.71, 8.13, 10.82], [4.44, 6.29, 12.04], [5.69, 8.17, 13.23], [5.69, 5.92, 14.24], [6.95, 7.84, 15.37], [4.43, 5.55, 16.42], [5.69, 7.45, 17.51], [5.69, 5.16, 18.56], [6.95, 7.06, 19.66], [4.42, 4.77, 20.69], [5.68, 6.67, 21.81], [5.7, -1.72, 2.2], [4.44, -3.62, 3.32], [6.97, -1.34, 4.37], [5.71, -3.24, 5.46], [5.72, -0.95, 6.53], [4.47, -2.86, 7.64], [6.99, -0.56, 8.68], [5.76, -2.5, 9.85], [5.69, -0.15, 10.83], [4.4, -2.1, 12.05], [5.6, -0.07, 13.27], [5.66, -2.46, 14.28], [6.95, -0.55, 15.34], [4.42, -2.83, 16.42], [5.69, -0.93, 17.49], [5.69, -3.22, 18.56], [6.95, -1.33, 19.64], [4.42, -3.61, 20.69], [5.69, -1.72, 21.81], [6.96, 2.47, 2.19], [5.7, 0.57, 3.32], [8.23, 2.85, 4.36], [6.98, 0.95, 5.47], [6.97, 3.23, 6.52], [5.71, 1.33, 7.62], [8.23, 3.61, 8.67], [6.97, 1.72, 9.8], [6.96, 3.99, 10.81], [5.7, 2.12, 12.02], [6.98, 4.01, 13.21], [6.95, 1.77, 14.24], [8.23, 3.65, 15.36], [5.69, 1.36, 16.39], [6.96, 3.26, 17.5], [6.95, 0.97, 18.55], [8.22, 2.86, 19.65], [5.69, 0.58, 20.69], [6.95, 2.48, 21.81], [8.23, 6.66, 2.19], [6.97, 4.76, 3.32], [9.5, 7.04, 4.36], [8.24, 5.14, 5.46], [8.26, 7.42, 6.51], [7.0, 5.51, 7.6], [9.53, 7.8, 8.69], [8.28, 5.89, 9.81], [8.24, 8.15, 10.82], [6.95, 6.26, 12.02], [8.18, 8.19, 13.23], [8.21, 5.93, 14.24], [9.46, 7.84, 15.38], [6.95, 5.56, 16.41], [8.21, 7.45, 17.51], [8.21, 5.16, 18.56], [9.48, 7.06, 19.65], [6.95, 4.77, 20.69], [8.22, 6.67, 21.81], [8.22, -1.72, 2.2], [6.96, -3.62, 3.32], [9.5, -1.34, 4.37], [8.24, -3.24, 5.45], [8.25, -0.96, 6.53], [6.98, -2.86, 7.6], [9.55, -0.54, 8.64], [8.4, -2.41, 9.62], [8.26, -0.14, 10.82], [6.87, -1.77, 12.3], [8.27, -0.09, 13.25], [8.24, -2.45, 14.27], [9.49, -0.55, 15.37], [6.96, -2.83, 16.41], [8.21, -0.93, 17.49], [8.22, -3.22, 18.55], [9.48, -1.33, 19.65], [6.95, -3.61, 20.69], [8.21, -1.72, 21.81], [9.49, 2.47, 2.2], [8.23, 0.57, 3.32], [10.76, 2.85, 4.36], [9.5, 0.95, 5.46], [9.49, 3.24, 6.51], [8.24, 1.34, 7.62], [10.75, 3.6, 8.62], [9.53, 1.73, 9.8], [9.46, 3.97, 10.82], [8.21, 2.11, 12.02], [9.5, 4.01, 13.21], [9.5, 1.76, 14.26], [10.76, 3.66, 15.35], [8.22, 1.36, 16.4], [9.48, 3.26, 17.49], [9.48, 0.97, 18.55], [10.74, 2.86, 19.65], [8.21, 0.58, 20.69], [9.48, 2.48, 21.81], [2.37, 5.32, 11.11]]}, "run_times": ["search for forms and paths on the learned potential PET-MAD, 11 runs (108 to 177 atoms): 2 to 345 s each on 8 vCPUs (AMD EPYC, Intel Xeon).", "search for forms and paths on the learned potential PET-MAD (177 atoms): 2,063 s on 16 vCPUs (AMD EPYC).", "r²SCAN relaxations of forms, paths and saddles in the DFT code, 10 runs (176 to 177 atoms): 256 to 980 s each on 16 vCPUs (AMD EPYC, Intel Xeon).", "r²SCAN single point, with a search for lower electronic states, in the DFT code, 14 runs (108 to 177 atoms): 37 to 80 s each on one H100.", "PBEsol stresses of the perfect crystal, for its lattice, in the DFT code (1 atoms): 4 s on 16 vCPUs (AMD EPYC).", "PBEsol single point, with a search for lower electronic states, in the DFT code, 8 runs (108 to 177 atoms): 23 to 33 s each on one H100.", "RPBE stresses of the perfect crystal, for its lattice, in the DFT code (1 atoms): 5 s on 16 vCPUs (AMD EPYC).", "RPBE single point, with a search for lower electronic states, in the DFT code, 8 runs (108 to 177 atoms): 26 to 44 s each on one H100.", "r²SCAN relaxations of forms, paths and saddles in the DFT code, 4 runs (108 to 109 atoms): 211 to 590 s each on 8 vCPUs (AMD EPYC, Intel Xeon).", "r²SCAN single point, with a search for lower electronic states, in the DFT code (108 atoms): 441 s on 16 vCPUs (AMD EPYC).", "PBEsol single point, with a search for lower electronic states, in the DFT code (108 atoms): 281 s on 16 vCPUs (AMD EPYC).", "RPBE single point, with a search for lower electronic states, in the DFT code (108 atoms): 298 s on 16 vCPUs (AMD EPYC)."]}